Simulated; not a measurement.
{"material": "Cmcm Zr₃AlN(001) on Pm-3m BaZrO₃(110)", "family": "metals on semiconductors and insulators", "design": {"substrate": "BaZrO3", "film": "Zr3AlN", "fit": 1}, "method": "One abrupt interface between two stoichiometric slabs in vacuum, at 0 K, with the film strained to the substrate. Indices are on the axes of each space group's standard setting. Each crystal was relaxed beforehand in r²SCAN+rVV10 in VASP. The learned potential PET-MAD ranked its faces and endings, and with D3 chose the arrangement, and but for magnetic metals and some other magnets set the film's thinning and inner displacements and each slab's far face, which DFT holds as they are. r²SCAN+rVV10 in our DFT code (PAW, 480 eV, dipole correction) relaxed up to 6 Å on each side of the interface, and the same atoms of each slab alone, for up to three pairs of endings. The values are those of the pair with the highest work of separation less the cost of its two cuts, which is the potential's less what the bare slabs gain in DFT. Band edges are those of the unstrained bulk crystals in HSE06, plus any spin–orbit shift from r²SCAN in VASP, lined up by the atoms' potentials in each slab's middle, and followed to the interface along any field there.", "check_against_measurements": {"summary": "The barriers were compared with published measurements on 249 pairs, whatever face was measured and with a pair's two barriers related by its measured gap, and were 0.45 eV off for electrons and 0.53 for holes (root mean square), with the largest misses on wide gaps. Their differences between two substrates under one metal beat predicting none, though for electrons only narrowly without the gaps of over 5 eV, but those between two metals on one substrate didn't: they were 0.44 eV off against 0.38, though 70% of those measured at 0.2 eV or more had the right sign. The works were compared with those of 62 pairs, mostly from liquid drops on ceramics or glass and then raised by 28% (the median by which the solid metals' calculated surface energies exceed their liquids' measured surface tensions), and were 0.76 J/m² too high on average, most of all on nitrides, SiC and diamond, and their differences were worse than predicting none (1.04 against 0.54 J/m²). The dipole is unchecked. Where two metals' barriers were calculated to differ by 0.65 eV or more, the measured difference was typically a third of that, so a ranking of metals is the calculation's, and may not hold in real contacts. The 25 electron barriers that were calculated at 0.6 eV or less, with 1.5 eV or more for holes, were 0.5 eV too low on average. About a fifth of the library was added after this comparison: most of its magnets, ordered alloys and semimetals, every crystal of over 24 atoms, and those with Pr, Nd or a noble gas. Eleven electron barriers with those metals, seven of them Cr's, were then 0.77 eV off, or 0.43 without Cr on BN, which was 2.2 eV too low. Three more were stopped unfinished.", "properties": {"electron barrier": {"bar": "missed, with an error in a change of substrate of 0.63 eV, against a bar of 0.40 and 1.31 for predicting no change", "least_change_taken_as_resolved": "0.65 eV"}, "hole barrier": {"bar": "missed, with an error in a change of substrate of 0.80 eV, against a bar of 0.40 and 1.71 for predicting no change", "least_change_taken_as_resolved": "0.8 eV"}}, "failed": {"a barrier's change between two metals on one substrate": "an error of 0.44 eV, against a bar of 0.40 and 0.38 for predicting no change", "work of separation": "an error in a change of 1.04 J/m², against a bar of 0.45 and 0.54 for predicting no change"}}, "known_limit": "Against measurements of liquid metals on crystals with a gap, this method's works of separation did worse than predicting no change. They are those of ideal, clean faces, and can be many times the measured ones, above all on diamond, SiC and nitrides.", "warnings": ["Nothing tests how far the two crystals would react in time, or whether this interface could be grown. Other faces, endings or oxygen contents can give very different values."], "caution": "Some of these results are doubtful; see the notes after them.", "substrate": {"formula": "BaZrO3", "space_group": "Pm-3m", "lattice_lengths_A": [4.195, 4.195, 4.195], "face": "(110)", "cells_in_the_ending": 1, "outer_planes_before_relaxing": "O, BaZrO at 1.5 Å, O₂ at 3.0 Å (the cut goes through a plane of O₂, and leaves it partly filled, with O)", "on_the_relaxed_bare_face": "each element's outermost atom lies at a depth of 0.0 Å for O, 1.0 Å for Ba and 1.1 Å for Zr", "hse06_gap_eV": 4.68, "r2scan_rvv10_gap_without_spin_orbit_coupling_eV": 3.74, "spin_orbit_coupling_included": true, "bare_ionisation_energy_eV": 7.01, "bare_electron_affinity_eV": 2.33}, "film": {"formula": "Zr3AlN", "space_group": "Cmcm", "lattice_lengths_A": [3.361, 11.527, 8.983], "face": "(001)", "cells_in_the_ending": 1, "outer_planes_before_relaxing": "ZrAl, Zr at 1.9 Å, N at 2.2 Å, Zr at 2.6 Å", "on_the_relaxed_bare_face": "each element's outermost atom lies at a depth of 0.0 Å for Al, 0.2 Å for Zr and 2.3 Å for N", "note": "The lattice lengths are the unstrained crystal's, and the bare levels the strained film's.", "bare_work_function_eV": 3.89}, "fit": "5 cells of Zr₃AlN(001) on 4 of BaZrO₃(110), with [510] along [1-12], in 99.5 Å² and 215 atoms; the film is strained by +2.9% and −0.2% in the plane and −1.0% along its normal", "values": {"electron_barrier_eV": 0.54, "hole_barrier_eV": 4.14, "work_of_separation_J_per_m2": 2.09, "shortest_distance_across_A": 2.01, "interface_dipole_eV": 1.01}, "standard_errors": {"work_of_separation_J_per_m2": 0.09, "electron_barrier_eV": 0.23, "hole_barrier_eV": 0.23, "interface_dipole_eV": 0.07, "shortest_distance_across_A": 0.09}, "definitions": {"electron_barrier_eV": "The substrate's conduction edge less the Fermi level.", "hole_barrier_eV": "The Fermi level less the substrate's valence edge.", "work_of_separation_J_per_m2": "The energy to part the interface into two relaxed slabs, with the film still strained.", "shortest_distance_across_A": "The shortest distance between an atom of the substrate and one of the film.", "interface_dipole_eV": "How far joining raises the film's levels against the substrate's, from where a common vacuum level puts them.", "standard_errors": "Rough allowances for tied endings, a field in a slab, charge in r²SCAN's bands or a semimetal's gap on the k-mesh. They aren't statistical, and leave out the method's own error."}, "search": ["the learned potential PET-MAD, with D3's dispersion, relaxed 32 placings of 2 pairs of endings, and has a work of separation of 2.10 J/m² for this one", "BaZrO₃ ends, before relaxing and in one cell of its face, in O, BaZrO at 1.5 Å, O₂ at 3.0 Å (the cut goes through a plane of O₂, and leaves it partly filled, with O)", "Zr₃AlN ends, before relaxing and in one cell of its face, in ZrAl, Zr at 1.9 Å, N at 2.2 Å, Zr at 2.6 Å"], "other_endings": ["in the same DFT with Zr₃AlN ending in Zr, N at 0.4 Å, Zr at 0.8 Å, ZrAl at 2.6 Å, which ranks 0.20 J/m² behind: electron barrier 0.09 eV, hole barrier 4.59 eV, dipole +1.16 eV and work of separation 1.91 J/m², with a bare work function of 3.58 eV for Zr₃AlN and Zr–O nearest across (its joined cell's furthest atom, of O, moved 1.32 Å; less sure, for charge in r²SCAN's own bands, a rearranged joined cell and the start of a reaction or of mixing)", "another pair of endings ties with the first, in this ranking or in the potential's alone, so its values could have come first"], "bonding": "shortest distance across 2.01 Å (Zr–O, the film's atom first); contacts within 1.17 times their covalent radii and 0.7 Å of both atoms' shortest: Zr–O 5.0 per nm² at 2.01–2.26 Å, Al–Zr 3.0 per nm² at 3.35–3.45 Å, Al–Ba 6.0 per nm² at 3.58–3.80 Å", "structure": {"cell_A": [[8.389, 5.932, 0.0], [-8.389, 5.932, 0.0], [0.0, 0.0, 48.0]], "symbols": "O Ba Zr O O O Ba Zr O O O Ba Zr O O O Ba Zr O O O Ba Zr O O O Ba Zr O O O Ba Zr O O O Ba Zr O O O Ba Zr O O O Ba Zr O O O Ba Zr O O O Ba Zr O O O Ba Zr O O O Ba Zr O O O Ba Zr O O O Ba Zr O O O Ba Zr O O O Ba Zr O O O Ba Zr O O O Ba Zr O O O Ba Zr O O O Ba Zr O O O Ba Zr O O O Ba Zr O O O Ba Zr O O O Ba Zr O O O Ba Zr O O O Ba Zr O O Zr N Zr Zr Al Zr N Zr Zr Al Zr N Zr Zr Al Zr N Zr Zr Al Zr N Zr Zr Al Zr N Zr Zr Al Zr N Zr Zr Al Zr N Zr Zr Al Zr N Zr Zr Al Zr N Zr Zr Al Zr N Zr Zr Al Zr N Zr Zr Al Zr N Zr Zr Al Zr N Zr Zr Al Zr N Zr Zr Al", "substrate_atoms": 140, "positions_from_the_learned_potential_A": [[6.29, 4.79, 7.37], [-4.19, 5.99, 8.37], [-2.1, 9.12, 8.44], [-4.19, 8.73, 8.32], [-2.1, 7.27, 9.76], [-2.1, 10.19, 10.09], [4.2, 2.97, 11.42], [-2.1, 5.97, 11.37], [-4.19, 5.91, 11.37], [-2.1, 10.38, 12.87], [-2.1, 7.42, 12.87], [-4.19, 5.93, 14.35], [-2.1, 8.9, 14.35], [-4.19, 8.9, 14.35], [-2.1, 7.42, 15.84], [-2.1, 10.38, 15.84], [-4.19, 8.9, 17.32], [-2.1, 5.93, 17.32], [-4.19, 5.93, 17.32], [6.29, 4.45, 18.8], [-2.1, 7.42, 18.8], [-4.19, 5.93, 20.29], [-2.1, 8.9, 20.29], [-4.19, 8.9, 20.29], [-2.1, 7.42, 21.77], [-2.1, 10.38, 21.77], [4.2, 2.98, 23.2], [-2.1, 5.93, 23.23], [-4.19, 5.93, 23.26], [-2.1, 10.32, 24.7], [-2.1, 7.32, 24.86], [-4.13, 5.96, 26.19], [-2.1, 8.95, 26.2], [4.2, 3.02, 26.13], [6.27, 4.46, 27.72], [2.1, 4.79, 7.37], [0.0, 0.05, 8.37], [2.1, 3.19, 8.44], [0.0, 2.8, 8.32], [-6.29, 7.27, 9.76], [2.1, 4.26, 10.09], [0.0, 2.97, 11.42], [-6.29, 5.97, 11.37], [0.0, 11.85, 11.37], [2.1, 4.45, 12.87], [-6.29, 7.42, 12.87], [0.0, 0.0, 14.35], [2.1, 2.97, 14.35], [0.0, 2.97, 14.35], [2.1, 1.48, 15.84], [2.1, 4.45, 15.84], [-0.0, 2.97, 17.32], [-6.29, 5.93, 17.32], [0.0, 0.0, 17.32], [2.1, 4.45, 18.8], [2.1, 1.48, 18.8], [0.0, 0.0, 20.29], [2.1, 2.97, 20.29], [-0.0, 2.97, 20.29], [2.1, 1.48, 21.77], [2.1, 4.45, 21.77], [0.0, 2.98, 23.18], [-6.28, 5.93, 23.23], [0.0, 0.01, 23.27], [2.13, 4.31, 24.6], [-6.25, 7.25, 24.89], [-8.32, 5.91, 26.14], [2.08, 3.01, 26.14], [0.0, 2.84, 25.96], [1.87, 4.64, 27.37], [-6.29, 4.79, 7.37], [0.0, 5.99, 8.37], [2.1, 9.12, 8.44], [0.0, 8.73, 8.32], [2.1, 7.27, 9.76], [2.1, 10.19, 10.09], [0.0, 8.91, 11.42], [2.1, 5.97, 11.37], [0.0, 5.91, 11.37], [2.1, 10.38, 12.87], [2.1, 7.42, 12.87], [0.0, 5.93, 14.35], [2.1, 8.9, 14.35], [0.0, 8.9, 14.35], [2.1, 7.42, 15.84], [2.1, 10.38, 15.84], [-0.0, 8.9, 17.32], [2.1, 5.93, 17.32], [0.0, 5.93, 17.32], [-6.29, 4.45, 18.8], [2.1, 7.42, 18.8], [0.0, 5.93, 20.29], [2.1, 8.9, 20.29], [-0.0, 8.9, 20.29], [2.1, 7.42, 21.77], [2.1, 10.38, 21.77], [-0.01, 8.91, 23.21], [2.09, 5.93, 23.23], [-0.01, 5.93, 23.26], [2.06, 10.24, 24.6], [2.04, 7.24, 24.89], [-0.07, 5.96, 26.19], [2.12, 8.93, 26.14], [-0.01, 8.96, 26.13], [-6.08, 4.64, 27.36], [-2.09, 4.79, 7.37], [4.2, 5.99, 8.37], [-2.1, 3.19, 8.44], [4.2, 8.73, 8.32], [6.29, 7.27, 9.76], [-2.1, 4.26, 10.09], [-4.19, 2.97, 11.42], [6.29, 5.97, 11.37], [4.2, 5.91, 11.37], [-2.1, 4.45, 12.87], [6.29, 7.42, 12.87], [4.19, 5.93, 14.35], [-2.1, 2.97, 14.35], [4.19, 8.9, 14.35], [6.29, 7.42, 15.84], [-2.1, 4.45, 15.84], [4.19, 8.9, 17.32], [6.29, 5.93, 17.32], [4.19, 5.93, 17.32], [-2.1, 4.45, 18.8], [6.29, 7.42, 18.8], [4.19, 5.93, 20.29], [-2.1, 2.97, 20.29], [4.19, 8.9, 20.29], [6.29, 7.42, 21.77], [-2.1, 4.45, 21.77], [-4.2, 2.98, 23.18], [6.29, 5.94, 23.24], [4.19, 5.95, 23.27], [-2.09, 4.31, 24.6], [6.29, 7.21, 24.91], [4.13, 5.91, 26.14], [-2.09, 2.97, 26.12], [4.19, 8.77, 25.96], [-2.11, 4.63, 27.32], [1.24, 9.04, 40.63], [-2.12, 4.52, 40.41], [-0.43, 6.03, 39.95], [-0.43, 9.97, 38.09], [1.25, 7.6, 38.15], [-0.43, 6.1, 36.3], [-2.11, 4.61, 35.9], [1.24, 9.05, 35.51], [1.26, 5.17, 33.69], [-0.42, 7.52, 33.69], [1.24, 9.04, 31.83], [-2.11, 4.62, 31.51], [-0.39, 6.11, 31.08], [-0.6, 9.94, 29.28], [1.36, 7.57, 29.19], [-3.79, 3.11, 40.63], [1.24, 4.52, 40.41], [2.93, 6.03, 39.95], [-5.46, 4.03, 38.09], [4.6, 7.6, 38.15], [2.93, 6.1, 36.3], [1.25, 4.61, 35.9], [-3.79, 3.12, 35.51], [4.61, 5.14, 33.69], [2.94, 7.51, 33.68], [-3.79, 3.15, 31.85], [1.27, 4.6, 31.49], [2.97, 6.09, 31.11], [-5.57, 4.15, 29.24], [4.68, 7.65, 29.27], [-2.11, 9.04, 40.63], [-5.47, 4.52, 40.41], [-3.79, 6.03, 39.95], [4.6, 4.03, 38.09], [-2.11, 7.6, 38.15], [-3.78, 6.1, 36.3], [-5.46, 4.61, 35.9], [-2.11, 9.05, 35.51], [-2.11, 5.19, 33.68], [-3.79, 7.52, 33.69], [-2.11, 9.01, 31.81], [-5.49, 4.6, 31.49], [-3.83, 6.11, 31.08], [4.77, 4.01, 29.28], [-2.11, 7.4, 29.13], [-0.44, 3.11, 40.63], [4.6, 4.52, 40.41], [6.28, 6.03, 39.95], [-2.11, 4.03, 38.09], [-0.43, 1.67, 38.15], [6.28, 6.1, 36.3], [4.6, 4.61, 35.9], [-0.43, 3.12, 35.51], [-0.43, 11.07, 33.69], [-2.11, 1.58, 33.7], [-0.43, 3.14, 31.85], [4.61, 4.56, 31.47], [6.27, 6.08, 31.17], [-2.11, 4.19, 29.26], [-0.52, 1.71, 29.27], [2.92, 3.11, 40.63], [-0.44, 10.45, 40.41], [-7.14, 6.03, 39.95], [1.25, 4.03, 38.09], [-5.46, 7.6, 38.15], [-7.14, 6.1, 36.3], [-0.43, 10.54, 35.9], [2.92, 3.12, 35.51], [-5.48, 5.18, 33.69], [1.23, 1.58, 33.68], [2.93, 3.1, 31.83], [-0.44, 10.49, 31.47], [-7.2, 6.09, 31.1], [1.35, 4.15, 29.25], [-5.57, 7.57, 29.19]], "relaxed_positions_A": [[6.29, 4.79, 7.37], [-4.19, 5.99, 8.37], [-2.1, 9.12, 8.44], [-4.19, 8.73, 8.32], [-2.1, 7.27, 9.76], [-2.1, 10.19, 10.09], [4.2, 2.97, 11.42], [-2.1, 5.97, 11.37], [-4.19, 5.91, 11.37], [-2.1, 10.38, 12.87], [-2.1, 7.42, 12.87], [-4.19, 5.93, 14.35], [-2.1, 8.9, 14.35], [-4.19, 8.9, 14.35], [-2.1, 7.42, 15.84], [-2.1, 10.38, 15.84], [-4.19, 8.9, 17.32], [-2.1, 5.93, 17.32], [-4.19, 5.93, 17.32], [6.29, 4.45, 18.8], [-2.1, 7.42, 18.8], [-4.19, 5.93, 20.29], [-2.1, 8.9, 20.29], [-4.19, 8.9, 20.29], [-2.1, 7.42, 21.77], [-2.1, 10.38, 21.77], [4.21, 2.98, 23.25], [-2.1, 5.94, 23.25], [-4.19, 5.94, 23.22], [-2.1, 10.29, 24.65], [-2.1, 7.31, 24.86], [-4.13, 6.0, 26.28], [-2.1, 8.98, 26.21], [4.2, 3.05, 26.11], [6.29, 4.45, 27.72], [2.1, 4.79, 7.37], [0.0, 0.05, 8.37], [2.1, 3.19, 8.44], [0.0, 2.8, 8.32], [-6.29, 7.27, 9.76], [2.1, 4.26, 10.09], [0.0, 2.97, 11.42], [-6.29, 5.97, 11.37], [0.0, 11.85, 11.37], [2.1, 4.45, 12.87], [-6.29, 7.42, 12.87], [0.0, 0.0, 14.35], [2.1, 2.97, 14.35], [0.0, 2.97, 14.35], [2.1, 1.48, 15.84], [2.1, 4.45, 15.84], [0.0, 2.97, 17.32], [-6.29, 5.93, 17.32], [0.0, 0.0, 17.32], [2.1, 4.45, 18.8], [2.1, 1.48, 18.8], [0.0, 0.0, 20.29], [2.1, 2.97, 20.29], [0.0, 2.97, 20.29], [2.1, 1.48, 21.77], [2.1, 4.45, 21.77], [0.01, 2.99, 23.2], [-6.28, 5.93, 23.25], [0.0, 0.03, 23.25], [2.14, 4.31, 24.58], [-6.23, 7.24, 24.9], [-8.31, 5.94, 26.2], [2.07, 3.02, 26.15], [-0.0, 2.84, 25.93], [1.89, 4.62, 27.39], [-6.29, 4.79, 7.37], [0.0, 5.99, 8.37], [2.1, 9.12, 8.44], [0.0, 8.73, 8.32], [2.1, 7.27, 9.76], [2.1, 10.19, 10.09], [0.0, 8.91, 11.42], [2.1, 5.97, 11.37], [0.0, 5.91, 11.37], [2.1, 10.38, 12.87], [2.1, 7.42, 12.87], [0.0, 5.93, 14.35], [2.1, 8.9, 14.35], [0.0, 8.9, 14.35], [2.1, 7.42, 15.84], [2.1, 10.38, 15.84], [0.0, 8.9, 17.32], [2.1, 5.93, 17.32], [0.0, 5.93, 17.32], [-6.29, 4.45, 18.8], [2.1, 7.42, 18.8], [0.0, 5.93, 20.29], [2.1, 8.9, 20.29], [0.0, 8.9, 20.29], [2.1, 7.42, 21.77], [2.1, 10.38, 21.77], [-0.01, 8.91, 23.25], [2.08, 5.93, 23.25], [-0.01, 5.94, 23.22], [2.05, 10.24, 24.58], [2.04, 7.23, 24.9], [-0.07, 6.0, 26.28], [2.12, 8.95, 26.15], [-0.01, 8.98, 26.11], [-6.09, 4.63, 27.38], [-2.09, 4.79, 7.37], [4.2, 5.99, 8.37], [-2.1, 3.19, 8.44], [4.2, 8.73, 8.32], [6.29, 7.27, 9.76], [-2.1, 4.26, 10.09], [-4.19, 2.97, 11.42], [6.29, 5.97, 11.37], [4.2, 5.91, 11.37], [-2.1, 4.45, 12.87], [6.29, 7.42, 12.87], [4.19, 5.93, 14.35], [-2.1, 2.97, 14.35], [4.19, 8.9, 14.35], [6.29, 7.42, 15.84], [-2.1, 4.45, 15.84], [4.19, 8.9, 17.32], [6.29, 5.93, 17.32], [4.19, 5.93, 17.32], [-2.1, 4.45, 18.8], [6.29, 7.42, 18.8], [4.19, 5.93, 20.29], [-2.1, 2.97, 20.29], [4.19, 8.9, 20.29], [6.29, 7.42, 21.77], [-2.1, 4.45, 21.77], [-4.2, 2.99, 23.2], [6.29, 5.94, 23.26], [4.19, 5.96, 23.25], [-2.1, 4.3, 24.57], [6.29, 7.18, 24.93], [4.12, 5.94, 26.2], [-2.1, 2.98, 26.11], [4.2, 8.77, 25.92], [-2.1, 4.62, 27.34], [1.24, 8.98, 40.66], [-2.11, 4.45, 40.44], [-0.43, 5.96, 39.98], [-0.43, 9.9, 38.13], [1.25, 7.54, 38.19], [-0.43, 6.03, 36.33], [-2.1, 4.54, 35.93], [1.25, 8.98, 35.54], [1.26, 5.11, 33.72], [-0.41, 7.46, 33.7], [1.25, 9.0, 31.84], [-2.11, 4.59, 31.53], [-0.4, 6.07, 31.09], [-0.57, 9.89, 29.3], [1.34, 7.56, 29.21], [-3.79, 3.05, 40.66], [1.24, 4.45, 40.44], [2.93, 5.96, 39.98], [-5.46, 3.97, 38.13], [4.61, 7.54, 38.19], [2.93, 6.03, 36.33], [1.25, 4.54, 35.93], [-3.79, 3.05, 35.54], [4.61, 5.07, 33.72], [2.94, 7.46, 33.7], [-3.78, 3.11, 31.87], [1.26, 4.57, 31.51], [2.97, 6.03, 31.12], [-5.56, 4.1, 29.27], [4.65, 7.63, 29.31], [-2.11, 8.98, 40.66], [-5.47, 4.45, 40.44], [-3.78, 5.96, 39.98], [4.61, 3.97, 38.13], [-2.11, 7.54, 38.19], [-3.78, 6.03, 36.33], [-5.46, 4.54, 35.93], [-2.11, 8.98, 35.54], [-2.11, 5.13, 33.72], [-3.8, 7.46, 33.7], [-2.11, 8.96, 31.84], [-5.48, 4.57, 31.51], [-3.81, 6.07, 31.09], [4.75, 3.96, 29.3], [-2.1, 7.4, 29.17], [-0.43, 3.05, 40.66], [4.6, 4.45, 40.44], [6.28, 5.96, 39.98], [-2.11, 3.97, 38.13], [-0.43, 1.6, 38.19], [6.29, 6.03, 36.33], [4.61, 4.54, 35.93], [-0.43, 3.05, 35.54], [-0.43, 11.0, 33.72], [-2.11, 1.52, 33.71], [-0.43, 3.11, 31.87], [4.62, 4.52, 31.48], [6.28, 6.02, 31.16], [-2.11, 4.12, 29.28], [-0.47, 1.69, 29.31], [2.92, 3.05, 40.66], [-0.43, 10.38, 40.44], [-7.14, 5.96, 39.98], [1.25, 3.97, 38.13], [-5.46, 7.54, 38.19], [-7.14, 6.03, 36.33], [-0.43, 10.47, 35.93], [2.93, 3.05, 35.54], [-5.47, 5.11, 33.72], [1.23, 1.53, 33.7], [2.92, 3.07, 31.84], [-0.44, 10.45, 31.48], [-7.18, 6.03, 31.12], [1.35, 4.09, 29.27], [-5.55, 7.55, 29.2]], "largest_force_eV_per_A": 0.07}, "notes_on_the_results": {"warnings": ["BaZrO₃'s bare levels, and so the dipole, are those of its partly filled plane, and may be far from a real surface's. So may the line-up, where the crystals hardly bond."]}, "run_times": ["structure search with the learned potential PET-MAD and D3 (215 atoms): 301 s on 16 vCPUs (AMD EPYC).", "r²SCAN+rVV10 potentials and edges of a bulk crystal in our DFT code (5 atoms): 5 s on 16 vCPUs (AMD EPYC).", "HSE06 band edges of a bulk crystal in our DFT code (5 atoms): 5 s on 16 vCPUs (AMD EPYC).", "r²SCAN+rVV10 relaxation of a slab in our DFT code, 5 runs (75 to 215 atoms): 55 to 1,447 s each on 16 vCPUs (AMD EPYC, Intel Xeon).", "r²SCAN+rVV10 single point of a slab in our DFT code, 2 runs (215 atoms): 305 to 411 s each on 60 vCPUs (Intel Xeon).", "r²SCAN+rVV10 single point of a slab in our DFT code, 3 runs (75 to 140 atoms): 160 to 217 s each on 16 vCPUs (Intel Xeon)."]}